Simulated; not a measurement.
{"material": "Pa-3 MgTe₂(100) on Pmc2₁ ScAlN₂(010) [wurtzite (10-10)]", "family": "junctions of semiconductors and insulators", "design": {"substrate": "ScAlN2", "film": "MgTe2", "fit": 1}, "method": "One abrupt interface between two stoichiometric slabs in vacuum, at 0 K, with the film strained to the substrate. Indices are on the axes of each space group's standard setting. Each crystal was relaxed beforehand in r²SCAN+rVV10 in VASP. The learned potential PET-MAD ranked its faces and endings, and with D3 chose the arrangement, and but for magnetic metals and some other magnets set the film's thinning and inner displacements and each slab's far face, which DFT holds as they are. r²SCAN+rVV10 in our DFT code (PAW, 480 eV, dipole correction) relaxed up to 6 Å on each side of the interface, and the same atoms of each slab alone, for up to three pairs of endings. The values are those of the pair with the highest work of separation less the cost of its two cuts, which is the potential's less what the bare slabs gain in DFT. Band edges are those of the unstrained bulk crystals in HSE06, plus any spin–orbit shift from r²SCAN in VASP, lined up by the atoms' potentials in each slab's middle, and followed to the interface along any field there.", "check_against_measurements": {"summary": "The valence offsets were compared with published measurements on 103 pairs, whatever face was measured, and the conduction offsets on 40, many of them derived from measured gaps. They were 0.91 and 0.93 eV off (root mean square). Half of the valence offsets were within 0.38 eV, but 19 missed by over 1 eV, and the worst by 3.9 eV. Sorted afterwards, those with a face that is said to be made neutral by a partly filled plane, or with a warning of a field, did no better than predicting no change, and those with a gap of over 6 eV were about 1.2 eV off. The work and the dipole are unchecked. About a fifth of the library was added after this comparison: most of its magnets, ordered alloys and semimetals, every crystal of over 24 atoms, and those with Pr, Nd or a noble gas.", "properties": {"valence offset": {"bar": "missed, with a mean error in a change of 0.92 eV, against a bar of 0.35 and 1.76 for predicting no change", "least_change_taken_as_resolved": "0.95 eV"}, "conduction offset": {"bar": "missed, with a mean error in a change of 0.70 eV, against a bar of 0.35 and 1.42 for predicting no change", "least_change_taken_as_resolved": "0.95 eV"}}}, "warnings": ["Under this face, ScAlN₂'s ordered cell has planes with unlike shares of Sc and Al, where a random alloy's are alike. So its bare levels and the values belong to this ordering and ending, and needn't be the alloy's.", "ScAlN₂ is a small ordered cell, which stands for a crystal whose mixed atoms are usually disordered. Its gap and band edges may differ from a random one's by a few tenths of an eV.", "Nothing tests how far the two crystals would react in time, or whether this interface could be grown. Other faces, endings or oxygen contents can give very different values."], "caution": "Some of these results are doubtful; see the notes after them.", "substrate": {"formula": "ScAlN2", "space_group": "Pmc2_1", "lattice_lengths_A": [3.322, 5.916, 4.934], "face": "(010)", "cells_in_the_ending": 1, "outer_planes_before_relaxing": "ScN, AlN at 1.0 Å, AlN at 2.8 Å", "on_the_relaxed_bare_face": "each element's outermost atom lies at a depth of 0.0 Å for Sc, 0.0 Å for N and 0.9 Å for Al", "hse06_gap_eV": 4.21, "r2scan_rvv10_gap_without_spin_orbit_coupling_eV": 3.37, "spin_orbit_coupling_included": false, "bare_ionisation_energy_eV": 4.51, "bare_electron_affinity_eV": 0.3}, "film": {"formula": "MgTe2", "space_group": "Pa-3", "lattice_lengths_A": [7.043, 7.043, 7.043], "face": "(100)", "cells_in_the_ending": 1, "outer_planes_before_relaxing": "Te₂, Mg₂ at 0.8 Å, Te₂ at 1.6 Å", "on_the_relaxed_bare_face": "each element's outermost atom lies at a depth of 0.0 Å for Te and 1.1 Å for Mg", "note": "The lattice lengths are the unstrained crystal's, and the bare levels the strained film's.", "hse06_gap_eV": 1.74, "r2scan_rvv10_gap_without_spin_orbit_coupling_eV": 1.33, "spin_orbit_coupling_included": true, "bare_ionisation_energy_eV": 5.53, "bare_electron_affinity_eV": 3.78}, "fit": "2 cells of MgTe₂(100) on 6 of ScAlN₂(010), with [01-1] along [001], in 98.3 Å² and 276 atoms; the film is strained by +0.1% and −0.9% in the plane and +0.5% along its normal", "values": {"valence_offset_eV": 1.79, "conduction_offset_eV": -0.68, "work_of_separation_J_per_m2": 1.44, "shortest_distance_across_A": 2.1, "interface_dipole_eV": 2.8, "alignment": "straddling (type I), with the lower conduction edge in MgTe₂ and the higher valence edge in MgTe₂"}, "standard_errors": {}, "definitions": {"valence_offset_eV": "The film's valence edge less the substrate's.", "conduction_offset_eV": "The film's conduction edge less the substrate's.", "work_of_separation_J_per_m2": "The energy to part the interface into two relaxed slabs, with the film still strained.", "shortest_distance_across_A": "The shortest distance between an atom of the substrate and one of the film.", "interface_dipole_eV": "How far joining raises the film's levels against the substrate's, from where a common vacuum level puts them."}, "search": ["the learned potential PET-MAD, with D3's dispersion, relaxed 32 placings, and has a work of separation of 1.46 J/m² for this one", "ScAlN₂ ends, before relaxing and in one cell of its face, in ScN, AlN at 1.0 Å, AlN at 2.8 Å", "MgTe₂ ends, before relaxing and in one cell of its face, in Te₂, Mg₂ at 0.8 Å, Te₂ at 1.6 Å", "ScAlN₂'s indices are on its ordered cell's axes, and its (010) is the (10-10) face of its parent wurtzite"], "other_endings": [], "bonding": "shortest distance across 2.10 Å (Mg–N, the film's atom first); contacts within 1.17 times their covalent radii and 0.7 Å of both atoms' shortest: Mg–N 5.1 per nm² at 2.10–2.31 Å, Te–N 1.0 per nm² at 2.38 Å, Mg–Al 1.0 per nm² at 2.68 Å, Te–Sc 9.2 per nm² at 2.78–3.28 Å", "structure": {"cell_A": [[0.0, 9.868, 0.0], [-9.965, 0.0, 0.0], [0.0, 0.0, 60.48]], "symbols": "Sc N Al N N Al N Sc Sc N Al N N Al N Sc Sc N Al N N Al N Sc Sc N Al N N Al N Sc Sc N Al N N Al N Sc Sc N Al N N Al N Sc Sc N Al N N Al N Sc Sc N Al N N Al N Sc Sc N Al N N Al N Sc Sc N Al N N Al N Sc Sc N Al N N Al N Sc Sc N Al N N Al N Sc Sc N Al N N Al N Sc Sc N Al N N Al N Sc Sc N Al N N Al N Sc Sc N Al N N Al N Sc Sc N Al N N Al N Sc Sc N Al N N Al N Sc Sc N Al N N Al N Sc Sc N Al N N Al N Sc Sc N Al N N Al N Sc Sc N Al N N Al N Sc Sc N Al N N Al N Sc Sc N Al N N Al N Sc Te Te Mg Mg Te Te Te Te Mg Mg Te Te Te Te Mg Mg Te Te Te Te Mg Mg Te Te Te Te Mg Mg Te Te Te Te Mg Mg Te Te Te Te Mg Mg Te Te Te Te Mg Mg Te Te Te Te Mg Mg Te Te Te Te Mg Mg Te Te Te Te Mg Mg Te Te Te Te Mg Mg Te Te Te Te Mg Mg Te Te Te Te Mg Mg Te Te", "substrate_atoms": 192, "positions_from_the_learned_potential_A": [[-6.65, 9.84, 6.96], [-6.65, 2.86, 6.99], [-4.99, 2.43, 7.82], [-4.99, 0.51, 7.97], [-4.99, 2.97, 9.64], [-4.99, 4.84, 9.76], [-6.65, 0.31, 10.66], [-6.65, 2.47, 10.71], [-6.64, 0.0, 12.78], [-6.64, 2.77, 12.83], [-4.98, 2.38, 13.76], [-4.98, 0.5, 13.87], [-4.98, 2.96, 15.53], [-4.98, 4.84, 15.65], [-6.64, 0.31, 16.57], [-6.64, 2.47, 16.62], [-6.64, 0.0, 18.7], [-6.64, 2.77, 18.74], [-4.98, 2.38, 19.67], [-4.98, 0.5, 19.79], [-4.98, 2.96, 21.44], [-4.98, 4.84, 21.56], [-6.64, 0.31, 22.49], [-6.64, 2.47, 22.54], [-6.62, 0.01, 24.61], [-6.63, 2.76, 24.65], [-4.98, 2.38, 25.59], [-4.99, 0.5, 25.76], [-5.0, 2.98, 27.35], [-5.01, 4.86, 27.5], [-6.68, 0.31, 28.52], [-6.66, 2.49, 28.45], [-6.65, 4.9, 6.96], [-6.65, 7.8, 6.99], [-4.99, 7.37, 7.82], [-4.99, 5.45, 7.97], [-4.99, 7.9, 9.64], [-4.99, 9.78, 9.76], [-6.65, 5.24, 10.66], [-6.65, 7.41, 10.71], [-6.64, 4.94, 12.78], [-6.64, 7.71, 12.83], [-4.98, 7.31, 13.76], [-4.98, 5.43, 13.87], [-4.98, 7.9, 15.53], [-4.98, 9.78, 15.65], [-6.64, 5.24, 16.57], [-6.64, 7.4, 16.62], [-6.64, 4.94, 18.7], [-6.64, 7.71, 18.74], [-4.98, 7.31, 19.67], [-4.98, 5.43, 19.79], [-4.98, 7.9, 21.44], [-4.98, 9.78, 21.56], [-6.64, 5.24, 22.49], [-6.64, 7.4, 22.54], [-6.61, 4.93, 24.58], [-6.63, 7.73, 24.65], [-4.99, 7.33, 25.58], [-4.98, 5.45, 25.73], [-5.01, 7.92, 27.37], [-4.99, 9.82, 27.56], [-6.74, 5.27, 28.38], [-6.63, 7.4, 28.5], [-3.33, 9.84, 6.96], [-3.33, 2.86, 6.99], [-1.67, 2.43, 7.82], [-1.67, 0.51, 7.97], [-1.67, 2.97, 9.64], [-1.67, 4.84, 9.76], [-3.33, 0.31, 10.66], [-3.33, 2.47, 10.71], [-3.32, 0.0, 12.78], [-3.32, 2.77, 12.83], [-1.66, 2.38, 13.76], [-1.66, 0.5, 13.87], [-1.66, 2.96, 15.53], [-1.66, 4.84, 15.65], [-3.32, 0.31, 16.57], [-3.32, 2.47, 16.62], [-3.32, 0.0, 18.7], [-3.32, 2.77, 18.74], [-1.66, 2.38, 19.67], [-1.66, 0.5, 19.79], [-1.66, 2.96, 21.44], [-1.66, 4.84, 21.56], [-3.32, 0.31, 22.49], [-3.32, 2.47, 22.54], [-3.34, 0.01, 24.61], [-3.33, 2.78, 24.65], [-1.67, 2.37, 25.56], [-1.68, 0.5, 25.67], [-1.67, 2.96, 27.32], [-1.63, 4.83, 27.44], [-3.31, 0.4, 28.44], [-3.32, 2.56, 28.46], [-3.33, 4.9, 6.96], [-3.33, 7.8, 6.99], [-1.67, 7.37, 7.82], [-1.67, 5.45, 7.97], [-1.67, 7.9, 9.64], [-1.67, 9.78, 9.76], [-3.33, 5.24, 10.66], [-3.33, 7.41, 10.71], [-3.32, 4.94, 12.78], [-3.32, 7.71, 12.83], [-1.66, 7.31, 13.76], [-1.66, 5.43, 13.87], [-1.66, 7.9, 15.53], [-1.66, 9.78, 15.65], [-3.32, 5.24, 16.57], [-3.32, 7.4, 16.62], [-3.32, 4.94, 18.7], [-3.32, 7.71, 18.74], [-1.66, 7.31, 19.67], [-1.66, 5.43, 19.79], [-1.66, 7.9, 21.44], [-1.66, 9.78, 21.56], [-3.32, 5.24, 22.49], [-3.32, 7.4, 22.54], [-3.32, 4.95, 24.61], [-3.33, 7.71, 24.66], [-1.66, 7.34, 25.55], [-1.65, 5.45, 25.69], [-1.65, 7.94, 27.33], [-1.68, 9.84, 27.46], [-3.26, 5.23, 28.39], [-3.33, 7.37, 28.35], [-0.01, 9.84, 6.96], [-0.01, 2.86, 6.99], [-8.31, 2.43, 7.82], [-8.31, 0.51, 7.97], [-8.31, 2.97, 9.64], [-8.31, 4.84, 9.76], [-0.0, 0.31, 10.66], [-0.0, 2.47, 10.71], [0.0, 0.0, 12.78], [0.0, 2.77, 12.83], [-8.3, 2.38, 13.76], [-8.3, 0.5, 13.87], [-8.3, 2.96, 15.53], [-8.3, 4.84, 15.65], [0.0, 0.31, 16.57], [0.0, 2.47, 16.62], [0.0, 0.0, 18.7], [0.0, 2.77, 18.74], [-8.3, 2.38, 19.67], [-8.3, 0.5, 19.79], [-8.3, 2.96, 21.44], [-8.3, 4.84, 21.56], [0.0, 0.31, 22.49], [0.0, 2.47, 22.54], [-0.0, 0.01, 24.59], [-9.96, 2.76, 24.65], [-8.3, 2.34, 25.54], [-8.29, 0.47, 25.69], [-8.28, 2.94, 27.29], [-8.26, 4.82, 27.31], [-0.01, 0.48, 28.29], [-9.96, 2.61, 28.45], [-0.01, 4.9, 6.96], [-0.01, 7.8, 6.99], [-8.31, 7.37, 7.82], [-8.31, 5.45, 7.97], [-8.31, 7.9, 9.64], [-8.31, 9.78, 9.76], [-0.0, 5.24, 10.66], [-0.0, 7.41, 10.71], [0.0, 4.94, 12.78], [0.0, 7.71, 12.83], [-8.3, 7.31, 13.76], [-8.3, 5.43, 13.87], [-8.3, 7.9, 15.53], [-8.3, 9.78, 15.65], [0.0, 5.24, 16.57], [0.0, 7.4, 16.62], [0.0, 4.94, 18.7], [0.0, 7.71, 18.74], [-8.3, 7.31, 19.67], [-8.3, 5.43, 19.79], [-8.3, 7.9, 21.44], [-8.3, 9.78, 21.56], [0.0, 5.24, 22.49], [0.0, 7.4, 22.54], [-0.0, 4.93, 24.57], [-9.96, 7.72, 24.65], [-8.28, 7.34, 25.55], [-8.29, 5.46, 25.6], [-8.27, 7.9, 27.37], [-8.29, 9.8, 27.48], [-9.85, 5.17, 28.36], [-0.01, 7.27, 28.31], [-5.11, 1.32, 53.49], [-6.27, 7.41, 53.52], [-2.66, 0.18, 52.42], [-7.45, 9.83, 52.43], [-0.11, 8.57, 51.96], [-8.94, 2.5, 51.97], [-6.37, 0.1, 49.83], [-7.52, 6.19, 49.82], [-0.0, 2.55, 49.14], [-0.06, 7.54, 49.14], [-8.65, 0.09, 48.29], [-7.53, 3.9, 48.29], [-5.04, 1.43, 46.36], [-6.16, 7.49, 46.37], [-2.54, 0.09, 45.56], [-7.53, 0.09, 45.56], [-0.05, 8.62, 44.76], [-8.9, 2.56, 44.75], [-6.41, 0.09, 42.83], [-7.52, 6.15, 42.82], [-0.05, 2.56, 42.02], [-0.05, 7.49, 42.02], [-8.65, 0.09, 41.21], [-7.53, 3.9, 41.22], [-5.04, 1.43, 39.28], [-6.16, 7.49, 39.29], [-2.54, 0.09, 38.48], [-7.53, 0.09, 38.48], [-0.05, 8.62, 37.68], [-8.9, 2.56, 37.67], [-6.41, 0.09, 35.75], [-7.52, 6.15, 35.74], [-0.0, 2.52, 35.09], [-0.06, 7.52, 34.88], [-8.67, 0.11, 34.12], [-7.58, 3.89, 34.19], [-4.97, 1.1, 32.28], [-7.09, 7.22, 31.6], [-2.92, 0.16, 30.48], [-7.15, 0.11, 30.59], [-0.11, 9.26, 30.26], [-8.46, 2.71, 31.04], [-0.13, 6.25, 53.49], [-1.28, 2.47, 53.52], [-7.64, 5.11, 52.42], [-2.47, 4.9, 52.43], [-5.09, 3.63, 51.96], [-3.96, 7.43, 51.97], [-1.39, 5.03, 49.83], [-2.54, 1.25, 49.82], [-4.98, 7.48, 49.14], [-5.05, 2.61, 49.14], [-3.67, 5.02, 48.29], [-2.54, 8.83, 48.29], [-0.05, 6.37, 46.36], [-1.18, 2.56, 46.37], [-7.53, 5.03, 45.56], [-2.54, 5.03, 45.56], [-5.03, 3.68, 44.76], [-3.92, 7.49, 44.75], [-1.42, 5.03, 42.83], [-2.54, 1.21, 42.82], [-5.03, 7.49, 42.02], [-5.03, 2.56, 42.02], [-3.67, 5.02, 41.21], [-2.54, 8.83, 41.22], [-0.05, 6.37, 39.28], [-1.18, 2.56, 39.29], [-7.53, 5.03, 38.48], [-2.54, 5.03, 38.48], [-5.03, 3.68, 37.68], [-3.92, 7.49, 37.67], [-1.42, 5.03, 35.75], [-2.54, 1.21, 35.74], [-4.97, 7.42, 35.06], [-5.07, 2.58, 34.98], [-3.67, 4.98, 34.11], [-2.58, 8.86, 34.1], [-9.93, 6.63, 32.01], [-1.61, 2.75, 31.11], [-8.3, 5.19, 29.96], [-2.88, 5.11, 30.45], [-5.28, 3.45, 30.88], [-4.02, 7.51, 31.12]], "relaxed_positions_A": [[-6.65, 9.84, 6.96], [-6.65, 2.86, 6.99], [-4.99, 2.43, 7.82], [-4.99, 0.51, 7.97], [-4.99, 2.97, 9.64], [-4.99, 4.84, 9.76], [-6.65, 0.31, 10.66], [-6.65, 2.47, 10.71], [-6.64, 0.0, 12.78], [-6.64, 2.77, 12.83], [-4.98, 2.38, 13.76], [-4.98, 0.5, 13.87], [-4.98, 2.96, 15.53], [-4.98, 4.84, 15.65], [-6.64, 0.31, 16.57], [-6.64, 2.47, 16.62], [-6.64, 0.0, 18.7], [-6.64, 2.77, 18.74], [-4.98, 2.38, 19.67], [-4.98, 0.5, 19.79], [-4.98, 2.96, 21.44], [-4.98, 4.84, 21.56], [-6.64, 0.31, 22.49], [-6.64, 2.47, 22.54], [-6.62, 0.01, 24.61], [-6.63, 2.76, 24.64], [-4.98, 2.37, 25.6], [-4.98, 0.49, 25.76], [-4.99, 2.97, 27.37], [-5.0, 4.86, 27.53], [-6.67, 0.33, 28.53], [-6.66, 2.5, 28.45], [-6.65, 4.9, 6.96], [-6.65, 7.8, 6.99], [-4.99, 7.37, 7.82], [-4.99, 5.45, 7.97], [-4.99, 7.9, 9.64], [-4.99, 9.78, 9.76], [-6.65, 5.24, 10.66], [-6.65, 7.41, 10.71], [-6.64, 4.94, 12.78], [-6.64, 7.71, 12.83], [-4.98, 7.31, 13.76], [-4.98, 5.43, 13.87], [-4.98, 7.9, 15.53], [-4.98, 9.78, 15.65], [-6.64, 5.24, 16.57], [-6.64, 7.4, 16.62], [-6.64, 4.94, 18.7], [-6.64, 7.71, 18.74], [-4.98, 7.31, 19.67], [-4.98, 5.43, 19.79], [-4.98, 7.9, 21.44], [-4.98, 9.78, 21.56], [-6.64, 5.24, 22.49], [-6.64, 7.4, 22.54], [-6.61, 4.93, 24.59], [-6.62, 7.72, 24.64], [-4.99, 7.32, 25.59], [-4.97, 5.44, 25.73], [-5.0, 7.9, 27.39], [-4.99, 9.81, 27.58], [-6.74, 5.26, 28.37], [-6.62, 7.36, 28.52], [-3.33, 9.84, 6.96], [-3.33, 2.86, 6.99], [-1.67, 2.43, 7.82], [-1.67, 0.51, 7.97], [-1.67, 2.97, 9.64], [-1.67, 4.84, 9.76], [-3.33, 0.31, 10.66], [-3.33, 2.47, 10.71], [-3.32, 0.0, 12.78], [-3.32, 2.77, 12.83], [-1.66, 2.38, 13.76], [-1.66, 0.5, 13.87], [-1.66, 2.96, 15.53], [-1.66, 4.84, 15.65], [-3.32, 0.31, 16.57], [-3.32, 2.47, 16.62], [-3.32, 0.0, 18.7], [-3.32, 2.77, 18.74], [-1.66, 2.38, 19.67], [-1.66, 0.5, 19.79], [-1.66, 2.96, 21.44], [-1.66, 4.84, 21.56], [-3.32, 0.31, 22.49], [-3.32, 2.47, 22.54], [-3.34, 0.0, 24.62], [-3.33, 2.78, 24.65], [-1.67, 2.37, 25.57], [-1.68, 0.5, 25.67], [-1.67, 2.96, 27.34], [-1.61, 4.83, 27.47], [-3.31, 0.4, 28.45], [-3.32, 2.55, 28.47], [-3.33, 4.9, 6.96], [-3.33, 7.8, 6.99], [-1.67, 7.37, 7.82], [-1.67, 5.45, 7.97], [-1.67, 7.9, 9.64], [-1.67, 9.78, 9.76], [-3.33, 5.24, 10.66], [-3.33, 7.41, 10.71], [-3.32, 4.94, 12.78], [-3.32, 7.71, 12.83], [-1.66, 7.31, 13.76], [-1.66, 5.43, 13.87], [-1.66, 7.9, 15.53], [-1.66, 9.78, 15.65], [-3.32, 5.24, 16.57], [-3.32, 7.4, 16.62], [-3.32, 4.94, 18.7], [-3.32, 7.71, 18.74], [-1.66, 7.31, 19.67], [-1.66, 5.43, 19.79], [-1.66, 7.9, 21.44], [-1.66, 9.78, 21.56], [-3.32, 5.24, 22.49], [-3.32, 7.4, 22.54], [-3.32, 4.94, 24.62], [-3.33, 7.71, 24.65], [-1.66, 7.32, 25.55], [-1.64, 5.44, 25.69], [-1.67, 7.92, 27.31], [-1.69, 9.83, 27.47], [-3.25, 5.23, 28.42], [-3.32, 7.37, 28.38], [-0.01, 9.84, 6.96], [-0.01, 2.86, 6.99], [-8.31, 2.43, 7.82], [-8.31, 0.51, 7.97], [-8.31, 2.97, 9.64], [-8.31, 4.84, 9.76], [-0.0, 0.31, 10.66], [-0.0, 2.47, 10.71], [0.0, 0.0, 12.78], [0.0, 2.77, 12.83], [-8.3, 2.38, 13.76], [-8.3, 0.5, 13.87], [-8.3, 2.96, 15.53], [-8.3, 4.84, 15.65], [0.0, 0.31, 16.57], [0.0, 2.47, 16.62], [0.0, 0.0, 18.7], [0.0, 2.77, 18.74], [-8.3, 2.38, 19.67], [-8.3, 0.5, 19.79], [-8.3, 2.96, 21.44], [-8.3, 4.84, 21.56], [0.0, 0.31, 22.49], [0.0, 2.47, 22.54], [0.0, 0.01, 24.61], [-9.96, 2.77, 24.64], [-8.29, 2.34, 25.54], [-8.28, 0.46, 25.69], [-8.29, 2.94, 27.29], [-8.27, 4.81, 27.32], [-0.01, 0.42, 28.27], [-9.96, 2.52, 28.43], [-0.01, 4.9, 6.96], [-0.01, 7.8, 6.99], [-8.31, 7.37, 7.82], [-8.31, 5.45, 7.97], [-8.31, 7.9, 9.64], [-8.31, 9.78, 9.76], [-0.0, 5.24, 10.66], [-0.0, 7.41, 10.71], [0.0, 4.94, 12.78], [0.0, 7.71, 12.83], [-8.3, 7.31, 13.76], [-8.3, 5.43, 13.87], [-8.3, 7.9, 15.53], [-8.3, 9.78, 15.65], [0.0, 5.24, 16.57], [0.0, 7.4, 16.62], [0.0, 4.94, 18.7], [0.0, 7.71, 18.74], [-8.3, 7.31, 19.67], [-8.3, 5.43, 19.79], [-8.3, 7.9, 21.44], [-8.3, 9.78, 21.56], [0.0, 5.24, 22.49], [0.0, 7.4, 22.54], [-0.0, 4.93, 24.58], [-9.95, 7.72, 24.65], [-8.27, 7.33, 25.56], [-8.29, 5.45, 25.6], [-8.24, 7.89, 27.36], [-8.28, 9.79, 27.49], [-9.86, 5.23, 28.34], [-0.0, 7.33, 28.28], [-5.11, 1.36, 53.63], [-6.26, 7.45, 53.65], [-2.66, 0.22, 52.55], [-7.44, 9.87, 52.57], [-0.1, 8.6, 52.09], [-8.93, 2.54, 52.1], [-6.37, 0.14, 49.97], [-7.52, 6.23, 49.95], [0.0, 2.59, 49.28], [-0.06, 7.58, 49.27], [-8.64, 0.13, 48.42], [-7.52, 3.94, 48.43], [-5.03, 1.47, 46.49], [-6.15, 7.53, 46.5], [-2.54, 0.13, 45.69], [-7.52, 0.13, 45.69], [-0.05, 8.65, 44.89], [-8.89, 2.6, 44.89], [-6.4, 0.13, 42.96], [-7.52, 6.19, 42.95], [-0.05, 2.6, 42.15], [-0.05, 7.53, 42.15], [-8.64, 0.13, 41.34], [-7.52, 3.94, 41.35], [-5.03, 1.47, 39.42], [-6.15, 7.53, 39.43], [-2.54, 0.13, 38.62], [-7.52, 0.13, 38.61], [-0.05, 8.65, 37.82], [-8.89, 2.6, 37.81], [-6.4, 0.13, 35.88], [-7.52, 6.19, 35.88], [0.01, 2.53, 35.23], [-0.07, 7.56, 35.09], [-8.65, 0.12, 34.24], [-7.57, 3.93, 34.33], [-4.95, 1.09, 32.32], [-7.17, 7.16, 31.62], [-2.96, 0.12, 30.5], [-7.13, 0.08, 30.6], [-0.16, 9.17, 30.36], [-8.52, 2.74, 31.09], [-0.13, 6.29, 53.63], [-1.28, 2.51, 53.65], [-7.64, 5.15, 52.55], [-2.46, 4.94, 52.57], [-5.08, 3.67, 52.09], [-3.95, 7.47, 52.1], [-1.38, 5.07, 49.97], [-2.53, 1.29, 49.95], [-4.98, 7.52, 49.28], [-5.04, 2.65, 49.27], [-3.66, 5.06, 48.42], [-2.54, 8.87, 48.43], [-0.05, 6.41, 46.49], [-1.17, 2.6, 46.5], [-7.52, 5.07, 45.69], [-2.54, 5.07, 45.69], [-5.03, 3.72, 44.89], [-3.91, 7.53, 44.89], [-1.42, 5.07, 42.96], [-2.54, 1.25, 42.95], [-5.03, 7.53, 42.15], [-5.03, 2.6, 42.15], [-3.66, 5.06, 41.34], [-2.54, 8.87, 41.35], [-0.05, 6.41, 39.42], [-1.17, 2.6, 39.43], [-7.52, 5.07, 38.62], [-2.54, 5.07, 38.61], [-5.03, 3.72, 37.82], [-3.91, 7.53, 37.81], [-1.42, 5.07, 35.88], [-2.54, 1.25, 35.88], [-4.97, 7.44, 35.21], [-5.07, 2.63, 35.14], [-3.63, 5.01, 34.19], [-2.6, 8.9, 34.24], [-10.04, 6.7, 32.13], [-1.54, 2.73, 31.17], [-8.4, 5.22, 29.96], [-2.86, 5.13, 30.5], [-5.31, 3.45, 30.91], [-4.13, 7.49, 31.12]], "largest_force_eV_per_A": 0.037}, "notes_on_the_results": {"warnings": ["The joined cell has rearranged, moving an atom of Mg in MgTe₂ by 1.8 Å, and another search could end elsewhere."]}, "run_times": ["structure search with the learned potential PET-MAD and D3 (276 atoms): 799 s on 16 vCPUs (AMD EPYC).", "r²SCAN+rVV10 potentials and edges of a bulk crystal in our DFT code, 2 runs (8 to 12 atoms): 4 to 6 s each on 16 vCPUs (AMD EPYC).", "HSE06 band edges of a bulk crystal in our DFT code, 2 runs (8 to 12 atoms): 5 to 18 s each on 16 vCPUs (AMD EPYC).", "r²SCAN+rVV10 relaxation of a slab in our DFT code, 3 runs (84 to 276 atoms): 156 to 1,847 s each on 16 vCPUs (Intel Xeon).", "r²SCAN+rVV10 single point of a slab in our DFT code, 3 runs (84 to 276 atoms): 50 to 403 s each on 16 vCPUs (AMD EPYC, Intel Xeon)."]}